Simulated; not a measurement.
{"formula": "La3AuO6", "space_group": "P2/m", "property": "effective masses", "method": {"name": "r²SCAN without spin–orbit coupling or phonons, as the bare bands' conductivity masses, averaged over each edge's carriers at 300 K", "program": "The DFT code and BoltzTraP2 26.3.1", "known_error": "We have no test on the edges of a gap that may lie between d levels, whose masses depend strongly on the functional."}, "notes": ["A carrier's mass is the harmonic mean over directions.", "The distance to the next band is the least at one k-point, among the states within 0.1 eV of the edge.", "Coordinates of k are in the reciprocal axes of the conventional cell.", "The remaining notes are on the crystal's structure and ground state.", "In our tests on compounds of Rh, Ir, Pd, Pt or Au with oxygen or a halogen, the gap in r²SCAN was typically 30 to 50% narrower than HSE06's, which may itself be too wide."], "structure": {"cell": {"a": 3.993, "b": 5.75, "c": 6.979, "beta": 104.16}, "sites": [["La", "1a", 0, 0, 0], ["La", "2n", 0.3859, 0.5, 0.726], ["Au", "1c", 0, 0, 0.5], ["O", "2j", 0.5, 0.2537, 0], ["O", "4o", 0.1378, 0.2494, 0.3336]], "relaxed_in": "r²SCAN", "starting_structure": "a guess, made by putting other elements into another crystal's structure, and relaxing or resizing it with learned potentials"}, "values": {"electron_mass_mₑ": 1.4, "electron_masses_by_direction_mₑ": {"along b": 0.73, "at 22° from [10−1]": 1.7, "at 10° from [101]": 4.5}, "electron_density_of_states_mass_mₑ": 1.7, "effective_density_of_conduction_states_at_300_K_per_cm3": 5.6e+19, "conduction_bottom_at": "zone-boundary point k = (0, 0.5, 0.5)", "distance_to_the_next_conduction_band_eV": 2.42, "hole_mass_mₑ": 2.0, "hole_masses_by_direction_mₑ": {"at 3° from c": 1.2, "along b": 1.6, "at 3° from the normal to the bc plane": 13}, "hole_density_of_states_mass_mₑ": 4.0, "effective_density_of_valence_states_at_300_K_per_cm3": 2e+20, "valence_top_at": "zone-boundary point k = (0.5, 0.5, −0.5)", "distance_to_the_next_valence_band_eV": 0.14}, "ground_state": {"method": "r²SCAN", "program": "dft", "energy_above_hull_meV_per_atom": 0, "magnetic_order": "none"}, "notes_on_the_results": {"notes": ["The valence band comes within 0.02 eV of its top at the zone-boundary point k = (0, 0.5, 0.5) too."]}, "run_times": {"this_property": ["r²SCAN single point with band energies (10 atoms, 60 k-points, bands at 108 k-points): 17 s on 4 vCPUs (AMD EPYC).", "r²SCAN single point with band energies, 4 runs (10 atoms, 60 k-points): from 10 s (bands at 254 k-points) to 16 s (bands at 320 k-points) on 16 vCPUs (AMD EPYC), summing to 52 s.", "BoltzTraP2, band interpolation and Boltzmann transport (10 atoms, 4 bands, 615 irreducible k-points): 7 s on 4 vCPUs (Intel Xeon).", "Together these used 15 vCPU-minutes."]}}